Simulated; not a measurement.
{"formula": "Zr6NiSi2", "space_group": "P-62m", "property": "orbital make-up of the electronic states", "method": {"name": "r²SCAN, with Löwdin's projections of the states", "program": "our DFT code", "known_error": "In our tests on 61 crystals, our DFT code and VASP agreed within 0.05 eV on a centre and 1 point on a share nine times in ten, but another choice of orbitals often changes a share by 10 to 60% of itself, and typically moves a centre by 0.1 eV, or by 0.3 for an early metal's d and 0.7 for a metal's p."}, "notes": ["Our DFT code projects the states on free atoms' orbitals, made orthogonal by Löwdin's method, and our own script averages over energy, so counts and shares are approximate.", "A shell's centre is the mean energy of the middle 80% of its filled states, over all its element's atoms, and its marks are the means around their 10% and 90% points. Its count includes its share of the bonds, so a formally empty shell has one too.", "Energies are from the Fermi level, and states are counted down to −12 eV, or −17 for Zr 4d and Si 3p. A shell may have gaps between its marks, so its centre is a mean and needn't be a level. Weight in a distant band can pull a mark far out, and the centre too.", "Densities of states are of both spins, and are converged to about 5%, except beside narrow peaks and in dips. Those at the Fermi level are averaged over about 0.1 eV, so beside a steep edge they take in its tail.", "The rest of the states lies in shells that aren't named, such as most elements' outer s, or in no orbital, as between the atoms. Most metals' empty p shells aren't projected on, so their neighbours' counts and shares take in part of that weight."], "structure": {"cell": {"a": 7.493, "c": 3.577}, "sites": [["Zr", "3f", 0.4129, 0, 0], ["Zr", "3g", 0.7476, 0, 0.5], ["Ni", "1a", 0, 0, 0], ["Si", "2d", "1/3", "2/3", 0.5]], "relaxed_in": "r²SCAN", "starting_structure": "a guess, made by putting other elements into a known structure and scaling its cell"}, "values": {"filled_shells": {"Zr 4d": {"electrons_per_atom": 3.1, "centre_eV": -1.56, "lower_mark_eV": -4.1, "upper_mark_eV": -0.2}, "Ni 3d": {"electrons_per_atom": 8.7, "centre_eV": -2.58, "lower_mark_eV": -3.2, "upper_mark_eV": -1.5}, "Si 3p": {"electrons_per_atom": 3.1, "centre_eV": -2.5, "lower_mark_eV": -4.0, "upper_mark_eV": -0.8}}, "states_at_the_fermi_level_per_eV_per_atom": 0.97, "mean_states_per_eV_per_atom_in_ranges_from_the_fermi_level": {"−1.5 to 0 eV": 1.05, "−0.3 to 0 eV": 1.27, "0 to 0.3 eV": 0.76, "0 to 1.5 eV": 0.64}, "shares_at_the_fermi_level_percent": {"Zr 4d": 76, "Ni 3d": 5, "Si 3p": 5, "the rest": 15}, "states_at_the_fermi_level_per_eV_per_atom_of_its_element": {"Zr 4d": 1.1, "Ni 3d": 0.46, "Si 3p": 0.2}}, "ground_state": {"method": "r²SCAN", "program": "our DFT code", "energy_above_hull_meV_per_atom": 63, "magnetic_order": "none"}, "notes_on_the_results": {"notes": ["Within 1.5 eV of the Fermi level the density of states, per eV and atom and averaged over about 0.1 eV, is highest (1.32) at −0.15 eV. It stays above half of that from −1.33 to +0.47 eV. Within 1.5 eV of the Fermi level it is lowest (0.40) at −1.45 eV."]}, "run_times": {"this_property": ["Our DFT code, r²SCAN single point with density of states (9 atoms, 360 k-points, 1,800-point k-mesh for the density of states): 24 s on 16 vCPUs (AMD EPYC)."]}}